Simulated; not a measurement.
{"formula": "ZrAt2Cl", "space_group": "Cmcm", "property": "Bader charges", "method": {"name": "r²SCAN+rVV10, with Bader's analysis of the density", "program": "our DFT code", "known_error": "In our tests on over 100 crystals, our DFT code's and VASP's mean charges of an element differed by 0.01 e in the median, and by about 0.3 e at most, in perchlorates, where our DFT code's match a calculation with all the electrons."}, "notes": ["A Bader charge is not an oxidation state: in a salt it's usually smaller, and in an alloy it also counts how the atoms share the space.", "Our own script averages the atoms' charges, and gives any maximum of the density on a bond between two like atoms of a non-metal or metalloid to those atoms.", "Electrons between the atoms, as in an electride, count as an atom's unless the density has a maximum there.", "The values leave out spin–orbit coupling.", "The remaining notes are on the crystal's structure and ground state.", "Nearly all the compounds of At from which the hull is built are copies of like elements' compounds, so a missing competing phase is likelier than usual.", "Spin–orbit coupling, left out unless a result names it, is strong in At. In our r²SCAN tests it raised four astatides' formation energies by 0.2 eV per At atom, lowered KAtF₄'s by as much, and narrowed the astatides' gaps by up to 0.9 eV."], "values": {"mean_charges_e": {"Zr": 1.7, "At": -0.49, "Cl": -0.72}, "mean_basin_volumes_Å3": {"Zr": 15.2, "At": 49.9, "Cl": 31.0}}, "structure": {"cell": {"a": 13.822, "b": 6.646, "c": 6.352}, "sites": [["Zr", "4a", 0, 0, 0], ["At", "8g", 0.1559, 0.2075, 0.25], ["Cl", "4c", 0, 0.7016, 0.25]], "relaxed_in": "r²SCAN+rVV10", "starting_structure": "a guess, made by putting other elements into another crystal's structure, with its cell estimated from like compounds, by learned potentials and a fit to DFT's volumes"}, "ground_state": {"method": "r²SCAN+rVV10", "program": "our DFT code", "energy_above_hull_meV_per_atom": 8, "magnetic_order": "none"}, "run_times": {"this_property": ["Our DFT code, r²SCAN+rVV10 single point with Bader charges (8 atoms, 336 k-points): 10 s on 16 vCPUs (AMD EPYC)."]}}